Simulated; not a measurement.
{"series": "Ordered monolayers: R = octadecyl; Si(111), with one H on each top Si atom; 3.13 molecules per nm²", "what_changes": "the head", "about": "These values are gathered from the members' own records, and the series may have further members that aren't given here. A pair of members is compared in the methods that have both. The methods disagree on it if two put it in opposite orders, each by more than any stated margin, and it's otherwise too close to tell if one is within that margin. Signs are counted likewise. A percentage is null where the mean size is within the margin. Agreement between methods doesn't show that they're right.", "quantities": [{"quantity": "the energy of the equation, per molecule, in eV", "methods_and_checks": ["Plane-wave PAW DFT in VASP 6.6.1, at 0 K with no vibrations. rev-vdW-DF2 relaxed the structures, and r²SCAN+rVV10, optB88-vdW and BEEF-vdW are single points on those. These calculations missed our marks against measured monolayers, as their changes of work function are off by 69 to 87%, mostly too negative, and their energies are unchecked. A second, harder search of 55 random layers found a packing over 0.1 eV lower for 3 of them, by up to 0.3 eV (16%). It moved their changes of work function, which depend strongly on the packing, by about 0.14 eV (12%) on average, and by up to 1.6 eV."], "members": [{"member": "Si–H* + R–CH=CH₂ → Si–CH₂CH₂R*", "rev-vdW-DF2": -2.79, "r²SCAN+rVV10": -2.87, "optB88-vdW": -3.41, "BEEF-vdW": -2.24}, {"member": "Si–H* + R–C≡CH → Si–CH=CHR*", "rev-vdW-DF2": -3.42, "r²SCAN+rVV10": -3.5, "optB88-vdW": -4.02, "BEEF-vdW": -2.99}], "agreement": {"margin": 0.1, "all methods": {"on_each_member's_sign": {"agree": 2, "disagree": 0}, "on_each_pair's_order": {"agree": 1, "disagree": 0}}, "r²SCAN+rVV10 against rev-vdW-DF2": {"on_each_member's_sign": {"agree": 2, "disagree": 0}, "on_each_pair's_order": {"agree": 1, "disagree": 0}, "mean_difference": -0.08, "mean_absolute_difference_as_percent_of_the_mean_size": 2.6, "mean_absolute_difference_in_changes_between_members_as_percent_of_their_mean_size": 0.0}, "optB88-vdW against rev-vdW-DF2": {"on_each_member's_sign": {"agree": 2, "disagree": 0}, "on_each_pair's_order": {"agree": 1, "disagree": 0}, "mean_difference": -0.61, "mean_absolute_difference_as_percent_of_the_mean_size": 19.6, "mean_absolute_difference_in_changes_between_members_as_percent_of_their_mean_size": 3.2}, "BEEF-vdW against rev-vdW-DF2": {"on_each_member's_sign": {"agree": 2, "disagree": 0}, "on_each_pair's_order": {"agree": 1, "disagree": 0}, "mean_difference": 0.49, "mean_absolute_difference_as_percent_of_the_mean_size": 15.8, "mean_absolute_difference_in_changes_between_members_as_percent_of_their_mean_size": 19.0}}}, {"quantity": "the change of work function, in eV", "methods_and_checks": ["Plane-wave PAW DFT in VASP 6.6.1, at 0 K with no vibrations. rev-vdW-DF2 relaxed the structures, and r²SCAN+rVV10, optB88-vdW and BEEF-vdW are single points on those. These calculations missed our marks against measured monolayers, as their changes of work function are off by 69 to 87%, mostly too negative, and their energies are unchecked. A second, harder search of 55 random layers found a packing over 0.1 eV lower for 3 of them, by up to 0.3 eV (16%). It moved their changes of work function, which depend strongly on the packing, by about 0.14 eV (12%) on average, and by up to 1.6 eV."], "members": [{"member": "Si–H* + R–CH=CH₂ → Si–CH₂CH₂R*", "rev-vdW-DF2": -0.68, "r²SCAN+rVV10": -0.68, "optB88-vdW": -0.68, "BEEF-vdW": -0.68}, {"member": "Si–H* + R–C≡CH → Si–CH=CHR*", "rev-vdW-DF2": -0.87, "r²SCAN+rVV10": -0.88, "optB88-vdW": -0.86, "BEEF-vdW": -0.86}], "agreement": {"margin": 0.3, "all methods": {"on_each_member's_sign": {"agree": 2, "disagree": 0}, "on_each_pair's_order": {"agree": 0, "disagree": 0, "too_close_to_tell": 1}}, "r²SCAN+rVV10 against rev-vdW-DF2": {"on_each_member's_sign": {"agree": 2, "disagree": 0}, "on_each_pair's_order": {"agree": 0, "disagree": 0, "too_close_to_tell": 1}, "mean_difference": -0.005, "mean_absolute_difference_as_percent_of_the_mean_size": 0.6, "mean_absolute_difference_in_changes_between_members_as_percent_of_their_mean_size": null}, "optB88-vdW against rev-vdW-DF2": {"on_each_member's_sign": {"agree": 2, "disagree": 0}, "on_each_pair's_order": {"agree": 0, "disagree": 0, "too_close_to_tell": 1}, "mean_difference": 0.005, "mean_absolute_difference_as_percent_of_the_mean_size": 0.6, "mean_absolute_difference_in_changes_between_members_as_percent_of_their_mean_size": null}, "BEEF-vdW against rev-vdW-DF2": {"on_each_member's_sign": {"agree": 2, "disagree": 0}, "on_each_pair's_order": {"agree": 0, "disagree": 0, "too_close_to_tell": 1}, "mean_difference": 0.005, "mean_absolute_difference_as_percent_of_the_mean_size": 0.6, "mean_absolute_difference_in_changes_between_members_as_percent_of_their_mean_size": null}}}]}